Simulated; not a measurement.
{"subject": "a clean grain boundary", "material": "HfN (rock salt)", "boundary": "Σ13 (320)[001] symmetric tilt boundary", "method": "Plane-wave PAW DFT in our DFT code, at 0 K, without vibrations or spin–orbit coupling. The cell is a periodic bicrystal of 76 atoms, with two equivalent boundaries about 12 Å apart. r²SCAN relaxed its atoms (to 0.01 eV/Å, from a shaken start in place of the program's test for saddles) and its third vector, with the other two held at r²SCAN's bulk lattice. The boundary's energy is the bicrystal's excess over the perfect crystal, on the same k-points in the plane. The work of separation is the energy to part one boundary into two faces in the same repeat, so it has no plastic work and no larger reconstruction. The faces are as the cut leaves them, and may keep part of the boundary. r²SCAN relaxed the faces on a coarser mesh, and their energy is on the bicrystal's. The values in PBEsol and RPBE are single points on r²SCAN's structures, scaled evenly to each method's own bulk volume. The bicrystal's mesh has 96 k-points, a Gaussian smearing of 0.15 eV is extrapolated to none, and the smooth cutoff's middle is 510 eV in r²SCAN, 480 eV in PBEsol and 480 eV in RPBE. The search for lower electronic states was on for these energies.", "search": "Potentials only proposed the structures. 567 trials, many with annealing, varied the grains' slide and the boundary's number of atoms, in repeats of up to 2 coincidence cells, at the crystal's own composition. Most ran on the learned potential NEP89, and the learned potential PET-MAD ranked the best. The first two searches, which were independent, ended on the same energy. r²SCAN relaxed 5 candidates, and this is the lowest that ended soundly, or the simplest within 0.003 J/m² plus 0.7% of it. The cut is the weakest that the potential found among 59 flat and wavy ones.", "lab_check": "Our energies of conducting compounds' boundaries have no lab check, as we found no usable measurement.", "our_tests": "These are of samples from all our crystals. Of 62 boundaries searched again, about three times as long and from other seeds, 4 fell by 3 to 5% in energy and no other by over 1%. In 30, grains 1.7 times as thick changed the energy by 1.3% on average (at most 6.5%), and the excess volume by 0.03 Å (10% of its mean). Relaxing 13 again, with no symmetry and the program's own tolerances and test for saddles, left 12 within 0.5%, while one grain of the other transformed. On six, VASP's r²SCAN was within 3% of our DFT code's in the work of separation, and in the energy within 4%, or 0.003 J/m² for a twin of 0.02.", "doubts": ["Its work of separation is an upper bound, as a larger repeat or a further search may find a weaker cut.", "Some of these results are doubtful; see the notes after them."], "geometry": {"relation": "The upper grain is the lower one turned by 180° about the boundary's normal.", "disorientation_deg": 22.6, "lower_grain's_directions": {"x": "[001]", "y": "[2-30]"}, "r²SCAN_lattice_constants_A": [4.525, 4.525, 4.525], "in_series": ["symmetric tilt about [001], at 67.4° (the tilt angle, which is 0° on (100))"]}, "boundary_energy_J_m2": {"r²SCAN": 1.913, "PBEsol": 2.136, "RPBE": 1.705}, "work_of_separation_J_m2": {"r²SCAN": 2.55, "PBEsol": 2.63, "RPBE": 1.83}, "agreement": "The methods agree on the sign of the boundary's energy, and span 23% of r²SCAN's value. The methods agree on the sign of the work of separation, and span 31% of r²SCAN's value.", "r²SCAN_plain_faces": {"about": "r²SCAN relaxed the perfect crystal's slab, 14 Å thick or more and in its smallest repeat, at the flat cut on this plane that the potential found weakest. Where the grains' planes differ, it's the mean of their two slabs. They weren't rebuilt, and here lie well above the faces that the boundary's own cut leaves. The work to those faces is the work of that cleaving less the boundary's energy.", "work_of_cleaving_the_perfect_crystal_J_m2": 4.94, "work_of_separation_to_those_faces_J_m2": 3.03}, "r²SCAN_form": {"about": "A bond joins unlike atoms within 2.83 Å, so any between like atoms go uncounted. An atom is disturbed if its nearest shells, of twelve or more atoms, lie, as a root mean square, over a tenth of the shortest bond from their places in either grain. A hole's radius is the distance from its middle to the nearest nucleus. Counts are for one boundary.", "excess_volume_A3_per_A2": 0.48, "repeat_in_coincidence_cells": 1, "repeat's_area_A2": 36.9, "the_boundary's_plane_is": "no mirror or glide plane", "disturbed_atoms_per_nm2": 46.0, "net_bonds_missing_per_nm2": 8.1, "bonds_cut_in_separation_per_nm2": 19.0, "shortest_distances_A": {"bicrystal": {"Hf–Hf": 2.85, "Hf–N": 2.1, "N–N": 2.85}, "bulk": {"Hf–Hf": 3.2, "Hf–N": 2.26, "N–N": 3.2}}, "roomiest_hole's_radius_A": {"bicrystal": 2.2, "bulk": 1.96}}, "r²SCAN_sites": {"about": "The 12 most disturbed of the boundary's unlike sites, and then the bulk's.", "columns": ["element", "height_over_the_boundary_A", "in_each_repeat", "bonds", "shortest_bond_A", "mean_bond_A", "voronoi_volume_A3", "bader_charge_e"], "rows": [["Hf", -0.13, 1, 6, 2.33, 2.51, 15.8, 1.69], ["N", -0.63, 1, 5, 2.21, 2.32, 14.4, -1.92], ["N", 1.14, 1, 5, 2.13, 2.19, 12.6, -1.88], ["Hf", -1.71, 1, 5, 2.13, 2.23, 12.8, 1.68], ["Hf", 1.14, 1, 5, 2.1, 2.22, 12.6, 1.71], ["N", -1.71, 1, 5, 2.13, 2.2, 12.5, -1.87], ["Hf", -0.32, 1, 6, 2.14, 2.23, 11.2, 2.15], ["N", -0.3, 1, 6, 2.18, 2.25, 11.4, -1.98], ["Hf", -2.41, 1, 6, 2.13, 2.29, 12.0, 2.17], ["N", 2.06, 1, 6, 2.1, 2.28, 11.9, -2.03], ["Hf", 2.16, 1, 5, 2.13, 2.23, 13.1, 1.92], ["N", -2.62, 1, 6, 2.13, 2.33, 12.5, -1.96], ["Hf", "bulk", null, 6, 2.26, 2.26, 11.6, 2.02], ["N", "bulk", null, 6, 2.26, 2.26, 11.6, -2.02]]}, "r²SCAN_other_forms": [{"repeat_in_coincidence_cells": 2, "boundary_energy_J_m2": 2.024, "excess_volume_A3_per_A2": 0.64}, {"repeat_in_coincidence_cells": 2, "boundary_energy_J_m2": 2.054, "excess_volume_A3_per_A2": 0.53}], "r²SCAN_structure": {"about": "The relaxed bicrystal, in Cartesian Å. One boundary lies at z = 12.40, and the other at about 0.", "cell": [[4.525, 0.0, 0.0], [-2.263, 8.158, 0.0], [0.0, 0.0, 24.802]], "atoms": ["Hf 3.39 3.41 1.14", "N 1.13 3.49 1.14", "Hf -1.13 6.69 1.31", "N 1.13 6.61 1.39", "N 3.39 1.52 2.06", "Hf 1.13 1.62 2.16", "N -1.13 4.85 2.81", "Hf 1.13 4.80 2.86", "Hf 1.13 7.90 3.29", "N -1.13 7.85 3.37", "N 1.13 2.85 4.01", "Hf 3.39 2.83 4.06", "Hf -1.13 6.04 4.67", "N 1.13 6.07 4.68", "N 3.39 0.95 5.28", "Hf 1.13 0.99 5.29", "N -1.13 4.13 5.88", "Hf 1.13 4.12 5.89", "Hf 1.13 7.26 6.56", "N -1.13 7.31 6.57", "N 1.13 2.20 7.14", "Hf 3.39 2.27 7.15", "Hf -1.13 5.40 7.75", "N 1.13 5.46 7.81", "N 3.39 0.37 8.48", "Hf 1.13 0.37 8.52", "Hf 1.13 3.55 8.90", "N 3.39 3.45 8.99", "N -1.13 6.76 9.78", "Hf 1.13 6.78 9.99", "N 1.13 1.68 10.34", "Hf 3.39 1.69 10.38", "N 1.13 4.76 10.69", "Hf -1.13 4.84 10.69", "N 1.13 8.08 11.77", "Hf 1.13 3.09 12.08", "N 3.39 3.03 12.10", "Hf -1.13 7.84 12.28", "Hf -1.13 4.75 13.54", "N 1.13 4.66 13.54", "Hf 3.39 1.47 13.71", "N 1.13 1.54 13.79", "N -1.13 6.64 14.46", "Hf 1.13 6.54 14.56", "N 3.39 3.31 15.21", "Hf 1.13 3.36 15.26", "Hf 1.13 0.26 15.69", "N 3.39 0.31 15.77", "N 1.13 5.31 16.41", "Hf -1.13 5.33 16.46", "Hf 3.39 2.12 17.07", "N 1.13 2.09 17.08", "N -1.13 7.21 17.68", "Hf 1.13 7.17 17.69", "N 3.39 4.02 18.28", "Hf 1.13 4.04 18.29", "Hf 1.13 0.90 18.96", "N 3.39 0.85 18.97", "N 1.13 5.96 19.54", "Hf -1.13 5.89 19.55", "Hf 3.39 2.76 20.15", "N 1.13 2.70 20.21", "N -1.13 7.79 20.88", "Hf 1.13 7.79 20.92", "Hf 1.13 4.61 21.30", "N -1.13 4.70 21.39", "N 3.39 1.40 22.18", "Hf 1.13 1.38 22.39", "N 1.13 6.48 22.74", "Hf -1.13 6.47 22.78", "N 1.13 3.39 23.09", "Hf 3.39 3.32 23.09", "N 1.13 0.08 24.17", "Hf 1.13 5.07 24.48", "N -1.13 5.13 24.50", "Hf 3.39 0.32 24.68"]}, "notes_on_the_results": {"doubts": ["With all its atoms free, the cleaved cell's thin grains or its second boundary changed, and r²SCAN's work of separation was 2.53 J/m². So the half of it around that boundary was held, which can leave the work a few per cent high.", "On the final mesh the cleaved cell has a force of 0.6 eV/Å left, counting its held atoms.", "In r²SCAN, PBEsol and RPBE the cleaved cell is spin-polarised."]}, "run_times": ["search for the boundary's low forms, on the learned potential NEP89 (in LAMMPS) and the learned potential PET-MAD, 2 runs: 316 to 319 s each on 16 vCPUs (AMD EPYC, Intel Xeon).", "r²SCAN relaxation of the bulk, in our DFT code (2 atoms): 20 s on 16 vCPUs (AMD EPYC).", "r²SCAN relaxation of one form of the boundary, with single points of it and of the perfect crystal, in our DFT code, 3 runs (76 to 80 atoms): 408 to 1,006 s each on 16 vCPUs (AMD EPYC 9R45, Intel Xeon).", "r²SCAN relaxation of one form of the boundary, with single points of it and of the perfect crystal, in our DFT code, 2 runs (156 atoms): 1,842 to 2,176 s each on 32 vCPUs (AMD EPYC 9755, Intel Xeon).", "r²SCAN single points of the bicrystal and the perfect crystal, in our DFT code, 3 runs (76 to 156 atoms): 51 to 164 s each on one H100.", "search for the weakest cut, on the learned potential PET-MAD, 2 runs (76 atoms): 51 to 97 s each on 16 vCPUs (AMD EPYC, Intel Xeon).", "r²SCAN relaxation and single point of the cleaved cell, in our DFT code, 3 runs (46 to 76 atoms): 88 to 205 s each on one H100.", "PBEsol relaxation of the bulk, in our DFT code (2 atoms): 17 s on 16 vCPUs (AMD EPYC).", "PBEsol single points of the bicrystal and the perfect crystal, in our DFT code (76 atoms): 28 s on one H100.", "PBEsol single point of the cleaved cell, in our DFT code (76 atoms): 67 s on one H100.", "RPBE relaxation of the bulk, in our DFT code (2 atoms): 18 s on 16 vCPUs (AMD EPYC).", "RPBE single points of the bicrystal and the perfect crystal, in our DFT code (76 atoms): 27 s on one H100.", "RPBE single point of the cleaved cell, in our DFT code (76 atoms): 53 s on one H100.", "search for the perfect crystal's weakest flat cut, on the learned potential PET-MAD (46 atoms): 19 s on 8 vCPUs (AMD EPYC)."]}